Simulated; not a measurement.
{"formula": "LaMg4Ag", "space_group": "P-62m", "property": "plasma frequency and Fermi velocity", "method": {"name": "r²SCAN", "program": "The DFT code and BoltzTraP2 26.3.1", "known_error": "In our tests on 28 metals, its plasma frequencies missed the measured ones by 13% in the median and were mostly too high, most of all in the magnets Fe and FeSn, at 1.7 and 2.6 times the measured."}, "notes": ["BoltzTraP2 interpolated the bands from 132 irreducible k-points. The sums over the Fermi surface are at 300 K, without spin–orbit coupling. The plasma frequency is Drude's, unscreened. All electrons are taken to have one mean free path λ, which isn't calculated. Correlations that make electrons heavier are left out."], "values": {"plasma_frequency_eV": 3.15, "rms_fermi_velocity_1e5_m_per_s": 3.89, "resistivity_times_mean_free_path_1e-16_ohm_m2": 20.7, "lowest_plasma_frequency_eV": 2.27, "highest_plasma_frequency_eV": 4.41, "resistivity_times_mean_free_path_along_best_axis_1e-16_ohm_m2": 10.8, "resistivity_times_mean_free_path_along_worst_axis_1e-16_ohm_m2": 38.1}, "structure": {"cell": {"a": 10.4, "c": 4.693}, "sites": [["La", "3f", 0.4014, 0, 0], ["Mg", "3f", 0.7402, 0, 0], ["Mg", "3g", 0.1669, 0, 0.5], ["Mg", "6k", 0.1792, 0.7009, 0.5], ["Ag", "1a", 0, 0, 0], ["Ag", "2c", "1/3", "2/3", 0]], "relaxed_in": "r²SCAN", "starting_structure": "a guess, made by putting other elements into another crystal's structure, and relaxing or resizing it with learned potentials"}, "ground_state": {"method": "r²SCAN", "program": "dft", "energy_above_hull_meV_per_atom": 0, "magnetic_order": "none"}, "notes_on_the_results": {"notes": ["The plasma frequency is 2.27 eV in the ab plane and 4.41 along c, with a root mean square of 3.15. On their own k-mesh, these sums have 0.61 states per eV and atom at the Fermi level.", "The resistivity times λ is 38.1 × 10⁻¹⁶ Ω m² in the ab plane and 10.8 along c, with a harmonic mean of 20.7."]}, "run_times": {"this_property": ["r²SCAN single point with band energies, 5 runs (18 atoms, 144 k-points): from 17 s (bands at 30 k-points) to 69 s (bands at 320 k-points) on 16 vCPUs (AMD EPYC), summing to 3.5 min.", "BoltzTraP2, band interpolation and Boltzmann transport, 3 runs (18 atoms, 10 bands): from 3 s (30 irreducible k-points) to 4 s (132 irreducible k-points) on 4 vCPUs (AMD EPYC), summing to 10 s.", "Together these used 56 vCPU-minutes."]}}